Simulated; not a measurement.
{"formula": "Sc3Mg2In", "space_group": "P-3m1", "property": "plasma frequency and Fermi velocity", "method": {"name": "r²SCAN", "program": "The DFT code and BoltzTraP2 26.3.1", "known_error": "In our tests on 28 metals, its plasma frequencies missed the measured ones by 13% in the median and were mostly too high, most of all in the magnets Fe and FeSn, at 1.7 and 2.6 times the measured."}, "notes": ["BoltzTraP2 interpolated the bands from 1593 irreducible k-points. The sums over the Fermi surface are at 300 K, without spin–orbit coupling, averaged over magnetic domains. The plasma frequency is Drude's, unscreened. All electrons are taken to have one mean free path λ, which isn't calculated. Correlations that make electrons heavier are left out.", "These are the figures of the magnetic order that is given, and can change much with that order."], "caution": "The crystal's structure or ground state is in some doubt; see the notes after the results.", "values": {"plasma_frequency_eV": 2.88, "rms_fermi_velocity_1e5_m_per_s": 3.05, "resistivity_times_mean_free_path_1e-16_ohm_m2": 20.2, "lowest_plasma_frequency_eV": 2.81, "highest_plasma_frequency_eV": 2.92, "resistivity_times_mean_free_path_along_best_axis_1e-16_ohm_m2": 19.5, "resistivity_times_mean_free_path_along_worst_axis_1e-16_ohm_m2": 21.7}, "structure": {"cell": {"a": 5.041, "c": 6.185}, "sites": [["Sc", "1a", 0, 0, 0], ["Sc", "2d", "1/3", "2/3", 0.3343], ["Mg", "2d", "1/3", "2/3", 0.8443], ["In", "1b", 0, 0, 0.5]], "relaxed_in": "r²SCAN", "starting_structure": "a guess, made by putting other elements into another crystal's structure, and relaxing or resizing it with learned potentials"}, "ground_state": {"method": "r²SCAN", "program": "dft", "energy_above_hull_meV_per_atom": 6, "magnetic_order": "antiferromagnetic", "kind_of_order_is_decided_in_this_method": false}, "notes_on_the_results": {"notes": ["The plasma frequency is 2.92 eV in the ab plane and 2.81 along c, with a root mean square of 2.88. On their own k-mesh, these sums have 0.77 states per eV and atom at the Fermi level.", "The resistivity times λ is 19.5 × 10⁻¹⁶ Ω m² in the ab plane and 21.7 along c, with a harmonic mean of 20.2.", "The remaining notes are on the crystal's structure and ground state.", "Learned potentials relaxed some other structures of this formula and put them higher, and DFT didn't calculate them, so one may still be lower.", "The magnetic order is undecided, since the lowest states are too close to rank with confidence. DFT often gives a metal weak moments that the real one lacks, so this one's may not be real.", "In its magnetic order, a distortion strains the crystal by up to 1.1%, which is averaged out in the structure that is given."]}, "run_times": {"this_property": ["r²SCAN single point with band energies, 8 runs (12 atoms, 432 k-points, spin-polarised): from 34 s (bands at 82 k-points) to 86 s (bands at 796 k-points) on 16 vCPUs (AMD EPYC), summing to 8.6 min.", "BoltzTraP2, band interpolation and Boltzmann transport, 4 runs (12 atoms, 14 bands): from 5 s (82 irreducible k-points) to 18 s (1,593 irreducible k-points) on 4 vCPUs (AMD EPYC), summing to 35 s.", "Together these used 2.3 vCPU-hours."]}}